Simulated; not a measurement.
{"formula": "Li7NbN4", "space_group": "P4_2/nmc", "property": "effective masses", "method": {"name": "r²SCAN without spin–orbit coupling or phonons, as the bare bands' conductivity masses, averaged over each edge's carriers at 300 K", "program": "The DFT code and BoltzTraP2 26.3.1", "known_error": "In our tests against HSE06 with spin–orbit coupling, r²SCAN's mean masses were 8% off for the electrons of 12 semiconductors and 13% off for the holes of nine, which were mostly too light."}, "notes": ["A carrier's mass is the harmonic mean over directions.", "The distance to the next band is the least at one k-point, among the states within 0.1 eV of the edge.", "Coordinates of k are in the reciprocal axes of the conventional cell.", "The remaining notes are on the crystal's structure and ground state.", "The gap in r²SCAN is typically 20 to 30% too narrow, by our tests."], "caution": "The crystal's structure or ground state is in some doubt; see the notes after the results.", "structure": {"origin_choice": 2, "cell": {"a": 6.898, "c": 4.968}, "sites": [["Li", "2a", 0.75, 0.25, 0.75], ["Li", "4d", 0.25, 0.25, 0.1958], ["Li", "8f", 0.0185, 0.9815, 0.25], ["Nb", "2b", 0.75, 0.25, 0.25], ["N", "8g", 0.25, 0.5174, 0.9757]], "relaxed_in": "r²SCAN", "starting_structure": "a guess, made by putting other elements into another crystal's structure, and relaxing or resizing it with learned potentials"}, "values": {"electron_mass_mₑ": 0.92, "electron_masses_by_direction_mₑ": {"in the ab plane": 0.85, "along c": 1.1}, "electron_density_of_states_mass_mₑ": 1.4, "effective_density_of_conduction_states_at_300_K_per_cm3": 4.1e+19, "conduction_bottom_at": "near k = (0, 0, 0.12)", "distance_to_the_next_conduction_band_eV": 0.15, "hole_mass_mₑ": 1.5, "hole_masses_by_direction_mₑ": {"in the ab plane": 1.2, "along c": 3.8}, "hole_density_of_states_mass_mₑ": 1.6, "effective_density_of_valence_states_at_300_K_per_cm3": 5.3e+19, "valence_top_at": "Γ", "distance_to_the_next_valence_band_eV": 0.17}, "ground_state": {"method": "r²SCAN", "program": "dft", "energy_above_hull_meV_per_atom": 19, "magnetic_order": "none"}, "notes_on_the_results": {"notes": ["The remaining notes are on the crystal's structure and ground state.", "The crystal lies 19 meV per atom above another structure of this formula, in space group Pa-3."]}, "run_times": {"this_property": ["r²SCAN single point with band energies, 5 runs (24 atoms, 48 k-points): from 3 s (bands at 36 k-points) to 20 s (bands at 320 k-points) on 16 vCPUs, summing to 57 s.", "r²SCAN single point with band energies (24 atoms, 48 k-points, bands at 1 k-point): 8 s on 4 vCPUs (Intel Xeon).", "BoltzTraP2, band interpolation and Boltzmann transport (24 atoms, 10 bands, 278 irreducible k-points): 6 s on 4 vCPUs (Intel Xeon).", "Together these used 16 vCPU-minutes."]}}